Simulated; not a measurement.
{"subject": "a clean grain boundary", "material": "NiAl (CsCl type)", "boundary": "Σ19 (532)[-111] symmetric tilt boundary", "method": "Plane-wave PAW DFT in our DFT code, at 0 K, without vibrations or spin–orbit coupling. The cell is a periodic bicrystal of 100 atoms, with two equivalent boundaries about 12 Å apart. r²SCAN relaxed its atoms (to 0.01 eV/Å, from a shaken start in place of the program's test for saddles) and its third vector, with the other two held at r²SCAN's bulk lattice. The boundary's energy is the bicrystal's excess over the perfect crystal, on the same k-points in the plane. The work of separation is the energy to part one boundary into two faces in the same repeat, so it has no plastic work and no larger reconstruction. The faces are as the cut leaves them, and may keep part of the boundary. They may also be rough, or rebuild within that repeat as they relax. r²SCAN relaxed the faces on a coarser mesh, and their energy is on the bicrystal's. The values in PBEsol and RPBE are single points on r²SCAN's structures, scaled evenly to each method's own bulk volume. The bicrystal's mesh has 62 k-points, a Gaussian smearing of 0.15 eV is extrapolated to none, and the smooth cutoff's middle is 480 eV in r²SCAN, 450 eV in PBEsol and 450 eV in RPBE. The search for lower electronic states was on for these energies.", "search": "Potentials only proposed the structures. 1,680 trials, many with annealing, varied the grains' slide and the boundary's number of atoms, in repeats of up to 2 coincidence cells, at the crystal's own composition. Most ran on the learned potential NEP89, and the learned potential PET-MAD ranked the best. The first two searches, which were independent, ended on the same energy. r²SCAN relaxed 4 candidates, and this is the lowest that ended soundly, or the simplest within 0.003 J/m² plus 0.7% of it. The cut is the weakest that the potential found in 749 trials, in the boundary's own repeat and a larger one. It tried flat and wavy cuts, and others from annealing which side each atom goes to, on a fitted count of broken bonds.", "lab_check": "Our energies of conducting compounds' boundaries have no lab check, as we found no usable measurement.", "our_tests": "These are of samples from all our crystals. Of 62 boundaries searched again, about three times as long and from other seeds, 4 fell by 3 to 5% in energy and no other by over 1%. In 30, grains 1.7 times as thick changed the energy by 1.3% on average (at most 6.5%), and the excess volume by 0.03 Å (10% of its mean). Relaxing 13 again, with no symmetry and the program's own tolerances and test for saddles, left 12 within 0.5%, while one grain of the other transformed. On six, VASP's r²SCAN was within 3% of our DFT code's in the work of separation, and in the energy within 4%, or 0.003 J/m² for a twin of 0.02.", "doubts": ["Its work of separation is an upper bound, as a larger repeat or a further search may find a weaker cut.", "Some of these results are doubtful; see the notes after them."], "geometry": {"relation": "The upper grain is the lower one turned by 180° about the boundary's normal.", "disorientation_deg": 46.8, "lower_grain's_directions": {"x": "[-111]", "y": "[1-78]"}, "r²SCAN_lattice_constants_A": [2.864, 2.864, 2.864], "in_series": ["symmetric tilt about [-111], at 46.8° (the tilt angle, which is 0° on (110))"]}, "boundary_energy_J_m2": {"r²SCAN": 1.061, "PBEsol": 0.998, "RPBE": 0.871}, "work_of_separation_J_m2": {"r²SCAN": 3.05, "PBEsol": 3.19, "RPBE": 2.47}, "agreement": "The methods agree on the sign of the boundary's energy, and span 18% of r²SCAN's value. The methods agree on the sign of the work of separation, and span 24% of r²SCAN's value.", "r²SCAN_plain_faces": {"about": "r²SCAN relaxed the perfect crystal's slab, 14 Å thick or more and in its smallest repeat, at the flat cut on this plane that the potential found weakest. Where the grains' planes differ, it's the mean of their two slabs. The work to those faces is the work of that cleaving less the boundary's energy.", "work_of_cleaving_the_perfect_crystal_J_m2": 4.21, "work_of_separation_to_those_faces_J_m2": 3.15}, "r²SCAN_form": {"about": "A bond joins unlike atoms within 3.1 Å, so any between like atoms go uncounted. An atom is disturbed if its nearest shells, of twelve or more atoms, lie, as a root mean square, over a tenth of the shortest bond from their places in either grain. A hole's radius is the distance from its middle to the nearest nucleus. Counts are for one boundary.", "excess_volume_A3_per_A2": 0.21, "repeat_in_coincidence_cells": 1, "repeat's_area_A2": 50.6, "the_boundary's_plane_is": "no mirror or glide plane", "disturbed_atoms_per_nm2": 35.6, "net_bonds_missing_per_nm2": 13.8, "bonds_cut_in_separation_per_nm2": 25.7, "shortest_distances_A": {"bicrystal": {"Al–Al": 2.59, "Al–Ni": 2.33, "Ni–Ni": 2.5}, "bulk": {"Al–Al": 2.86, "Al–Ni": 2.48, "Ni–Ni": 2.86}}, "roomiest_hole's_radius_A": {"bicrystal": 1.94, "bulk": 1.6}}, "r²SCAN_sites": {"about": "The 12 most disturbed of the boundary's unlike sites, and then the bulk's.", "columns": ["element", "height_over_the_boundary_A", "in_each_repeat", "bonds", "shortest_bond_A", "mean_bond_A", "voronoi_volume_A3", "bader_charge_e"], "rows": [["Ni", 0.12, 1, 7, 2.33, 2.42, 11.6, -2.36], ["Al", 0.1, 1, 7, 2.35, 2.44, 11.9, 1.86], ["Ni", 0.21, 1, 8, 2.47, 2.53, 12.5, -1.78], ["Al", 0.21, 1, 8, 2.47, 2.52, 12.4, 1.84], ["Al", 0.37, 1, 8, 2.46, 2.62, 13.8, 1.68], ["Ni", 0.6, 1, 7, 2.46, 2.53, 13.6, -1.64], ["Al", -1.1, 1, 7, 2.46, 2.52, 12.9, 1.65], ["Ni", -1.08, 1, 7, 2.46, 2.52, 12.7, -1.61], ["Al", -1.1, 1, 7, 2.4, 2.45, 11.6, 1.9], ["Ni", -1.06, 1, 7, 2.41, 2.45, 11.6, -1.83], ["Al", 1.48, 1, 7, 2.39, 2.47, 11.8, 1.85], ["Ni", 1.44, 1, 7, 2.39, 2.47, 11.7, -1.75], ["Ni", "bulk", null, 8, 2.48, 2.48, 11.7, -1.94], ["Al", "bulk", null, 8, 2.48, 2.48, 11.7, 1.94]]}, "r²SCAN_other_forms": [{"repeat_in_coincidence_cells": 1, "boundary_energy_J_m2": 1.118, "excess_volume_A3_per_A2": 0.27}, {"repeat_in_coincidence_cells": 2, "boundary_energy_J_m2": 1.167, "excess_volume_A3_per_A2": 0.24}], "r²SCAN_structure": {"about": "The relaxed bicrystal, in Cartesian Å. One boundary lies at z = 11.82, and the other at about 0.", "cell": [[4.96, 0.0, 0.0], [1.653, 10.192, 0.0], [0.0, 0.0, 23.639]], "atoms": ["Al 1.65 3.43 0.10", "Ni 4.12 3.38 0.12", "Ni 5.76 9.64 0.21", "Al 3.26 9.66 0.21", "Al 3.28 5.67 0.37", "Ni 5.75 5.73 0.60", "Ni 0.76 1.57 1.44", "Al 3.28 1.57 1.48", "Ni 2.34 7.74 1.55", "Al 4.85 7.78 1.62", "Ni 2.54 3.82 2.24", "Al 5.00 3.79 2.25", "Ni 4.03 9.85 2.59", "Al 6.54 9.86 2.62", "Ni 4.03 5.92 2.94", "Al 1.57 5.92 2.99", "Al 1.70 1.88 3.64", "Ni 4.22 1.88 3.69", "Al 3.17 8.01 3.93", "Ni 5.64 8.02 3.94", "Ni 0.88 4.04 4.53", "Al 3.34 4.04 4.53", "Al 4.93 10.18 4.94", "Ni 2.46 10.18 4.95", "Al 4.85 6.15 5.33", "Ni 2.35 6.14 5.35", "Ni 2.60 2.15 5.94", "Al 5.05 2.16 5.97", "Al 1.52 8.29 6.25", "Ni 3.99 8.31 6.25", "Ni 4.17 4.27 6.86", "Al 1.68 4.26 6.89", "Ni 4.16 0.29 7.27", "Al 1.68 0.31 7.29", "Al 3.18 6.39 7.60", "Ni 5.62 6.36 7.63", "Al 3.38 2.42 8.32", "Ni 0.90 2.44 8.36", "Ni 2.41 8.59 8.48", "Al 4.91 8.60 8.52", "Ni 2.55 4.51 9.28", "Al 4.99 4.52 9.35", "Al 4.98 0.54 9.63", "Ni 2.52 0.58 9.69", "Ni 4.03 6.71 9.76", "Al 1.59 6.67 9.79", "Al 3.29 8.79 10.72", "Al 1.68 2.67 10.72", "Ni 4.18 2.63 10.74", "Ni 5.81 8.76 10.76", "Al 4.97 6.76 11.91", "Ni 2.50 6.81 11.94", "Ni 0.86 0.56 12.03", "Al 3.35 0.53 12.03", "Al 3.33 4.52 12.19", "Ni 0.86 4.47 12.42", "Ni 5.85 8.62 13.26", "Al 3.34 8.62 13.30", "Ni 4.27 2.45 13.37", "Al 1.77 2.41 13.44", "Ni 4.07 6.37 14.06", "Al 1.61 6.40 14.07", "Ni 2.59 0.34 14.41", "Al 0.08 0.33 14.44", "Ni 2.58 4.27 14.76", "Al 5.04 4.27 14.81", "Al 4.91 8.31 15.46", "Ni 2.39 8.31 15.51", "Al 3.45 2.19 15.75", "Ni 0.98 2.18 15.76", "Ni 5.73 6.15 16.34", "Al 3.27 6.16 16.35", "Al 1.69 0.01 16.76", "Ni 4.16 0.01 16.77", "Al 1.77 4.04 17.14", "Ni 4.27 4.05 17.17", "Ni 4.01 8.04 17.76", "Al 1.56 8.03 17.79", "Al 5.09 1.90 18.07", "Ni 2.63 1.89 18.07", "Ni 2.44 5.93 18.68", "Al 4.93 5.94 18.71", "Ni 2.45 9.90 19.09", "Al 4.94 9.88 19.11", "Al 3.43 3.80 19.42", "Ni 0.99 3.83 19.45", "Al 3.23 7.77 20.14", "Ni 5.71 7.75 20.18", "Ni 4.21 1.60 20.30", "Al 1.71 1.59 20.34", "Ni 4.06 5.69 21.10", "Al 1.63 5.68 21.17", "Al 1.63 9.65 21.45", "Ni 4.09 9.62 21.51", "Ni 2.58 3.48 21.58", "Al 5.02 3.52 21.61", "Al 3.32 1.41 22.54", "Al 4.93 7.53 22.54", "Ni 2.43 7.56 22.56", "Ni 0.80 1.44 22.58"]}, "notes_on_the_results": {"doubts": ["The grains are distorted even in their middles (an atom's neighbours lie up to 0.16 Å from their places), so the two boundaries interact. ", "Its other forms may differ from it only in their grains' thickness."]}, "run_times": ["search for the boundary's low forms, on the learned potential NEP89 (in LAMMPS) and the learned potential PET-MAD, 2 runs: 1,119 to 1,201 s each on 16 vCPUs (AMD EPYC, Intel Xeon).", "r²SCAN relaxation of the bulk, in our DFT code (2 atoms): 13 s on 16 vCPUs (AMD EPYC).", "r²SCAN relaxation of one form of the boundary, with single points of it and of the perfect crystal, in our DFT code, 3 runs (100 to 108 atoms): 209 to 328 s each on 16 vCPUs (AMD EPYC).", "r²SCAN relaxation of one form of the boundary, with single points of it and of the perfect crystal, in our DFT code (216 atoms): 492 s on 32 vCPUs (AMD EPYC).", "r²SCAN single points of the bicrystal and the perfect crystal, in our DFT code, 3 runs (100 to 216 atoms): 432 to 832 s each on 32 vCPUs (AMD EPYC, Intel Xeon).", "search for the weakest cut, on the learned potential PET-MAD, 2 runs (100 to 200 atoms): 85 to 138 s each on 16 vCPUs (AMD EPYC).", "r²SCAN relaxation and single point of the cleaved cell, in our DFT code, 2 runs (100 atoms): 559 to 603 s each on 32 vCPUs (AMD EPYC).", "search for the weakest cut, by annealing on broken bonds and then on the learned potential PET-MAD, 2 runs (100 to 200 atoms): 178 to 265 s each on 16 vCPUs (AMD EPYC).", "r²SCAN relaxation and single point of the cleaved cell, in our DFT code, 2 runs (62 to 100 atoms): 25 to 42 s each on one H100.", "PBEsol relaxation of the bulk, in our DFT code (2 atoms): 12 s on 16 vCPUs (AMD EPYC).", "PBEsol single points of the bicrystal and the perfect crystal, in our DFT code (100 atoms): 381 s on 16 vCPUs (AMD EPYC).", "PBEsol single point of the cleaved cell, in our DFT code (100 atoms): 22 s on one H100.", "RPBE relaxation of the bulk, in our DFT code (2 atoms): 17 s on 16 vCPUs (AMD EPYC).", "RPBE single points of the bicrystal and the perfect crystal, in our DFT code (100 atoms): 455 s on 16 vCPUs (AMD EPYC).", "RPBE single point of the cleaved cell, in our DFT code (100 atoms): 22 s on one H100.", "search for the perfect crystal's weakest flat cut, on the learned potential PET-MAD (62 atoms): 24 s on 8 vCPUs (AMD EPYC)."]}